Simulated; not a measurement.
{"material": "R-3c Zr₃O(0001) on P6₃/mmc WS₂(0001)", "family": "metals on semiconductors and insulators", "design": {"substrate": "WS2", "film": "Zr3O", "fit": 1}, "method": "One abrupt interface between two stoichiometric slabs in vacuum, at 0 K, with the film strained to the substrate. Indices are on the axes of each space group's standard setting. Each crystal was relaxed beforehand in r²SCAN+rVV10 in VASP. The learned potential PET-MAD ranked its faces and endings, and with D3 chose the arrangement, and but for magnetic metals and some other magnets set the film's thinning and inner displacements and each slab's far face, which DFT holds as they are. r²SCAN+rVV10 in our DFT code (PAW, 480 eV, dipole correction) relaxed up to 6 Å on each side of the interface, and the same atoms of each slab alone, for up to three pairs of endings. The values are those of the pair with the highest work of separation less the cost of its two cuts, which is the potential's less what the bare slabs gain in DFT. Band edges are those of the unstrained bulk crystals in HSE06, plus any spin–orbit shift from r²SCAN in VASP, lined up by the atoms' potentials in each slab's middle, and followed to the interface along any field there.", "check_against_measurements": {"summary": "The barriers were compared with published measurements on 249 pairs, whatever face was measured and with a pair's two barriers related by its measured gap, and were 0.45 eV off for electrons and 0.53 for holes (root mean square), with the largest misses on wide gaps. Their differences between two substrates under one metal beat predicting none, though for electrons only narrowly without the gaps of over 5 eV, but those between two metals on one substrate didn't: they were 0.44 eV off against 0.38, though 70% of those measured at 0.2 eV or more had the right sign. The works were compared with those of 62 pairs, mostly from liquid drops on ceramics or glass and then raised by 28% (the median by which the solid metals' calculated surface energies exceed their liquids' measured surface tensions), and were 0.76 J/m² too high on average, most of all on nitrides, SiC and diamond, and their differences were worse than predicting none (1.04 against 0.54 J/m²). The dipole is unchecked. Where two metals' barriers were calculated to differ by 0.65 eV or more, the measured difference was typically a third of that, so a ranking of metals is the calculation's, and may not hold in real contacts. The 25 electron barriers that were calculated at 0.6 eV or less, with 1.5 eV or more for holes, were 0.5 eV too low on average. About a fifth of the library was added after this comparison: most of its magnets, ordered alloys and semimetals, every crystal of over 24 atoms, and those with Pr, Nd or a noble gas. Eleven electron barriers with those metals, seven of them Cr's, were then 0.77 eV off, or 0.43 without Cr on BN, which was 2.2 eV too low. Three more were stopped unfinished.", "properties": {"electron barrier": {"bar": "missed, with an error in a change of substrate of 0.63 eV, against a bar of 0.40 and 1.31 for predicting no change", "least_change_taken_as_resolved": "0.65 eV"}, "hole barrier": {"bar": "missed, with an error in a change of substrate of 0.80 eV, against a bar of 0.40 and 1.71 for predicting no change", "least_change_taken_as_resolved": "0.8 eV"}}, "failed": {"a barrier's change between two metals on one substrate": "an error of 0.44 eV, against a bar of 0.40 and 0.38 for predicting no change", "work of separation": "an error in a change of 1.04 J/m², against a bar of 0.45 and 0.54 for predicting no change"}}, "known_limit": "Against measurements of liquid metals on crystals with a gap, this method's works of separation did worse than predicting no change. They are those of ideal, clean faces, and can be many times the measured ones, above all on diamond, SiC and nitrides.", "warnings": ["Nothing tests how far the two crystals would react in time, or whether this interface could be grown. Other faces, endings or oxygen contents can give very different values."], "substrate": {"formula": "WS2", "space_group": "P6_3/mmc", "lattice_lengths_A": [3.167, 3.167, 12.419], "face": "(0001)", "cells_in_the_ending": 1, "outer_planes_before_relaxing": "S, W at 1.6 Å", "on_the_relaxed_bare_face": "each element's outermost atom lies at a depth of 0.0 Å for S and 1.6 Å for W", "hse06_gap_eV": 1.5, "r2scan_rvv10_gap_without_spin_orbit_coupling_eV": 1.11, "spin_orbit_coupling_included": true, "bare_ionisation_energy_eV": 5.46, "bare_electron_affinity_eV": 3.95}, "film": {"formula": "Zr3O", "space_group": "R-3c", "lattice_lengths_A": [5.644, 5.644, 15.541], "face": "(0001)", "cells_in_the_ending": 1, "outer_planes_before_relaxing": "Zr₃, O at 1.3 Å, Zr₃ at 2.6 Å", "on_the_relaxed_bare_face": "each element's outermost atom lies at a depth of 0.0 Å for Zr and 1.3 Å for O", "note": "The lattice lengths are the unstrained crystal's, and the bare levels the strained film's.", "bare_work_function_eV": 4.44}, "fit": "1 cell of Zr₃O(0001) on 3 of WS₂(0001), with [1-210] along [1-100], in 26.1 Å² and 56 atoms; the film is strained by −2.8% and −2.8% in the plane and +2.3% along its normal", "values": {"electron_barrier_eV": 0.64, "hole_barrier_eV": 0.86, "work_of_separation_J_per_m2": 2.39, "shortest_distance_across_A": 2.56, "interface_dipole_eV": -0.15}, "standard_errors": {}, "definitions": {"electron_barrier_eV": "The substrate's conduction edge less the Fermi level.", "hole_barrier_eV": "The Fermi level less the substrate's valence edge.", "work_of_separation_J_per_m2": "The energy to part the interface into two relaxed slabs, with the film still strained.", "shortest_distance_across_A": "The shortest distance between an atom of the substrate and one of the film.", "interface_dipole_eV": "How far joining raises the film's levels against the substrate's, from where a common vacuum level puts them."}, "search": ["the learned potential PET-MAD, with D3's dispersion, relaxed 32 placings of 2 pairs of endings, and has a work of separation of 2.92 J/m² for this one", "WS₂ ends, before relaxing and in one cell of its face, in S, W at 1.6 Å", "Zr₃O ends, before relaxing and in one cell of its face, in Zr₃, O at 1.3 Å, Zr₃ at 2.6 Å"], "other_endings": [], "bonding": "shortest distance across 2.56 Å (Zr–S, the film's atom first); contacts within 1.17 times their covalent radii and 0.7 Å of both atoms' shortest: Zr–S 34.5 per nm² at 2.56–2.58 Å", "structure": {"cell_A": [[0.0, 5.486, 0.0], [-4.751, -2.743, 0.0], [0.0, 0.0, 50.4]], "symbols": "S W S S W S S W S S W S S W S S W S S W S S W S S W S S W S S W S S W S O Zr Zr Zr O Zr Zr Zr O Zr Zr Zr O Zr Zr Zr O Zr Zr Zr", "substrate_atoms": 36, "positions_from_the_learned_potential_A": [[-1.58, 0.91, 7.65], [-3.17, 1.83, 9.22], [-1.58, 0.91, 10.78], [-3.17, 1.83, 13.83], [-1.58, 0.91, 15.39], [-3.17, 1.83, 16.95], [-1.58, 0.91, 20.04], [-3.17, 1.83, 21.6], [-1.58, 0.91, 23.16], [-3.16, 1.83, 26.18], [-1.58, 0.92, 27.73], [-3.17, 1.84, 29.38], [-3.17, 3.66, 7.65], [-0.0, 1.83, 9.22], [-3.17, 3.66, 10.78], [-4.75, -0.91, 13.83], [-3.17, -1.83, 15.39], [-4.75, -0.91, 16.95], [-3.17, -1.83, 20.04], [-4.75, -0.91, 21.6], [-3.17, -1.83, 23.16], [-4.75, -0.91, 26.18], [-3.17, -1.83, 27.73], [-4.75, -0.91, 29.38], [-4.75, 0.91, 7.65], [-1.58, 4.57, 9.22], [-4.75, 0.91, 10.78], [-1.58, 4.57, 13.83], [-0.0, 3.66, 15.39], [-1.58, 4.57, 16.95], [-0.0, 3.66, 20.04], [-1.58, 4.57, 21.6], [-0.0, 3.66, 23.16], [-1.58, -0.91, 26.18], [-4.75, 0.92, 27.73], [-1.58, -0.91, 29.35], [-4.75, -0.91, 42.75], [-0.01, 3.63, 41.7], [-3.19, -1.78, 41.71], [-1.53, 0.93, 41.7], [-1.58, -0.91, 40.39], [-3.12, 0.03, 39.11], [-4.74, 2.71, 39.11], [-1.61, 2.77, 39.11], [-3.16, 1.84, 37.8], [-3.19, -1.84, 36.48], [-1.58, 0.96, 36.48], [-4.71, 0.91, 36.48], [-4.75, -0.9, 35.17], [-1.55, 2.77, 33.86], [-3.16, -0.03, 33.85], [-0.03, 0.03, 33.86], [-1.58, -0.9, 32.53], [-1.58, 0.9, 31.17], [-0.02, 3.68, 31.18], [-3.15, -1.81, 31.18]], "relaxed_positions_A": [[-1.58, 0.91, 7.65], [-3.17, 1.83, 9.22], [-1.58, 0.91, 10.78], [-3.17, 1.83, 13.83], [-1.58, 0.91, 15.39], [-3.17, 1.83, 16.95], [-1.58, 0.91, 20.04], [-3.17, 1.83, 21.6], [-1.58, 0.91, 23.16], [-3.17, 1.83, 26.21], [-1.58, 0.92, 27.75], [-3.17, 1.83, 29.43], [-3.17, 3.66, 7.65], [-0.0, 1.83, 9.22], [-3.17, 3.66, 10.78], [-4.75, -0.91, 13.83], [-3.17, -1.83, 15.39], [-4.75, -0.91, 16.95], [-3.17, -1.83, 20.04], [-4.75, -0.91, 21.6], [-3.17, -1.83, 23.16], [-4.75, -0.91, 26.21], [-3.16, -1.83, 27.75], [-4.74, -0.91, 29.44], [-4.75, 0.91, 7.65], [-1.58, 4.57, 9.22], [-4.75, 0.91, 10.78], [-1.58, 4.57, 13.83], [0.0, 3.66, 15.39], [-1.58, 4.57, 16.95], [0.0, 3.66, 20.04], [-1.58, 4.57, 21.6], [0.0, 3.66, 23.16], [-1.58, -0.91, 26.21], [-4.75, 0.91, 27.75], [-1.58, -0.91, 29.41], [-4.75, -0.9, 42.81], [-0.01, 3.63, 41.76], [-3.2, -1.78, 41.77], [-1.53, 0.93, 41.76], [-1.58, -0.91, 40.45], [-3.13, 0.03, 39.17], [-4.75, 2.72, 39.17], [-1.61, 2.77, 39.17], [-3.17, 1.84, 37.86], [-3.2, -1.84, 36.54], [-1.58, 0.96, 36.54], [-4.72, 0.91, 36.54], [-4.75, -0.9, 35.21], [-1.55, 2.77, 33.91], [-3.17, -0.02, 33.9], [-0.03, 0.03, 33.9], [-1.58, -0.91, 32.57], [-1.58, 0.89, 31.23], [-0.02, 3.67, 31.24], [-3.14, -1.81, 31.23]], "largest_force_eV_per_A": 0.031}, "run_times": ["structure search with the learned potential PET-MAD and D3 (56 atoms): 94 s on 16 vCPUs (Intel Xeon).", "r²SCAN+rVV10 potentials and edges of a bulk crystal in our DFT code (6 atoms): 7 s on 16 vCPUs (AMD EPYC).", "HSE06 band edges of a bulk crystal in our DFT code (6 atoms): 10 s on 16 vCPUs (AMD EPYC).", "r²SCAN+rVV10 relaxation of a slab in our DFT code, 3 runs (20 to 56 atoms): 16 to 166 s each on 16 vCPUs (AMD EPYC, Intel Xeon).", "r²SCAN+rVV10 single point of a slab in our DFT code, 3 runs (20 to 56 atoms): 26 to 105 s each on 16 vCPUs (AMD EPYC, Intel Xeon)."]}